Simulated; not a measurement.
{"material": "P4mm BaTiO₃(100) on P6₃/mmc MoS₂(0001)", "family": "junctions of semiconductors and insulators", "design": {"substrate": "MoS2", "film": "BaTiO3", "fit": 1}, "method": "One abrupt interface between two stoichiometric slabs in vacuum, at 0 K, with the film strained to the substrate. The bulk runs that line the slabs up are on that build too, but HSE06's edges are from an earlier one, and keep the places that they have there against the middle of r²SCAN+rVV10's gap. Indices are on the axes of each space group's standard setting. Each crystal was relaxed beforehand in r²SCAN+rVV10 in VASP. The learned potential PET-MAD ranked its faces and endings, and with D3 chose the arrangement, and but for magnetic metals and some other magnets set the film's thinning and inner displacements and each slab's far face, which DFT at first holds as they are. On earlier builds of our DFT code (PAW, 480 eV, dipole correction), r²SCAN+rVV10 first relaxed up to 6 Å on each side of the interface, and the same atoms of each slab alone, for up to three pairs of endings. The reported pair is the one that then had the highest work of separation less the cost of its two cuts, which is the potential's less what the bare slabs gain in DFT. Our DFT code's own optimiser moved every atom of the film, in the joined cell and alone, and the substrate's outer layers in the joined cell. The bare substrate stayed as it was. Band edges are those of the unstrained bulk crystals in HSE06, plus any spin–orbit shift, lined up by the atoms' potentials in each slab's middle, and followed to the interface along any field there. The spin–orbit shifts of MoS₂ and BaTiO₃ are from r²SCAN in VASP.", "check_against_measurements": {"summary": "The valence offsets were compared with published measurements on 103 pairs, whatever face was measured, and the conduction offsets on 40, many of them derived from measured gaps. They were 0.91 and 0.93 eV off (root mean square). Half of the valence offsets were within 0.38 eV, but 19 missed by over 1 eV, and the worst by 3.9 eV. Sorted afterwards, those with a face that is said to be made neutral by a partly filled plane, or with a warning of a field, did no better than predicting no change, and those with a gap of over 6 eV were about 1.2 eV off. The work and the dipole are unchecked. About a fifth of the library was added after this comparison: most of its magnets, ordered alloys and semimetals, every crystal of over 24 atoms, and those with Pr, Nd or a noble gas.", "properties": {"valence offset": {"bar": "missed, with a mean error in a change of 0.92 eV, against a bar of 0.35 and 1.76 for predicting no change", "least_change_taken_as_resolved": "0.95 eV"}, "conduction offset": {"bar": "missed, with a mean error in a change of 0.70 eV, against a bar of 0.35 and 1.42 for predicting no change", "least_change_taken_as_resolved": "0.95 eV"}}}, "warnings": ["Nothing tests how far the two crystals would react in time, or whether this interface could be grown. Other faces, endings or oxygen contents can give very different values."], "caution": "Some of these results are doubtful; see the notes after them.", "substrate": {"formula": "MoS2", "space_group": "P6_3/mmc", "lattice_lengths_A": [3.175, 3.175, 12.402], "face": "(0001)", "cells_in_the_ending": 1, "outer_planes_before_relaxing": "S, Mo at 1.6 Å", "on_the_relaxed_bare_face": "each element's outermost atom lies at a depth of 0.0 Å for S and 1.6 Å for Mo", "hse06_gap_eV": 1.45, "r2scan_rvv10_gap_without_spin_orbit_coupling_eV": 1.01, "spin_orbit_coupling_included": true, "bare_ionisation_energy_eV": 5.73, "bare_electron_affinity_eV": 4.29}, "film": {"formula": "BaTiO3", "space_group": "P4mm", "lattice_lengths_A": [3.976, 3.976, 4.038], "face": "(100)", "cells_in_the_ending": 1, "outer_planes_before_relaxing": "TiO₂, BaO at 2.0 Å", "on_the_relaxed_bare_face": "each element's outermost atom lies at a depth of 0.0 Å for O, 0.1 Å for Ti and 1.9 Å for Ba", "note": "The lattice lengths are the unstrained crystal's, and the bare levels the strained film's.", "hse06_gap_eV": 3.28, "r2scan_rvv10_gap_without_spin_orbit_coupling_eV": 2.21, "spin_orbit_coupling_included": true, "bare_ionisation_energy_eV": 7.37, "bare_electron_affinity_eV": 4.09}, "fit": "5 cells of BaTiO₃(100) on 9 of MoS₂(0001), with [011] along [1-100], in 78.6 Å² and 233 atoms; the film is strained by +1.0% and −3.1% in the plane, and started at +1.9% along its normal", "values": {"valence_offset_eV": -1.37, "conduction_offset_eV": 0.46, "work_of_separation_J_per_m2": 0.53, "shortest_distance_across_A": 2.8, "interface_dipole_eV": 0.27, "alignment": "straddling (type I), with the lower conduction edge in MoS₂ and the higher valence edge in MoS₂"}, "standard_errors": {}, "definitions": {"valence_offset_eV": "The film's valence edge less the substrate's.", "conduction_offset_eV": "The film's conduction edge less the substrate's.", "work_of_separation_J_per_m2": "The energy to part the interface into two relaxed slabs, with the film still strained.", "shortest_distance_across_A": "The shortest distance between an atom of the substrate and one of the film.", "interface_dipole_eV": "How far joining raises the film's levels against the substrate's, from where a common vacuum level puts them."}, "search": ["the learned potential PET-MAD, with D3's dispersion, relaxed 32 placings of 2 pairs of endings, and has a work of separation of 0.65 J/m² for this one", "MoS₂ ends, before relaxing and in one cell of its face, in S, Mo at 1.6 Å", "BaTiO₃ ends, before relaxing and in one cell of its face, in TiO₂, BaO at 2.0 Å"], "other_endings": ["ranked 0.21 J/m² behind, while the films were nearly rigid, was the pair with BaTiO₃ ending in BaO, TiO₂ at 2.0 Å", "only the first pair of endings had its film freed, so the others' values aren't given"], "bonding": "shortest distance across 2.80 Å (Ti–S, the film's atom first); contacts within 1.17 times their covalent radii and 0.7 Å of both atoms' shortest: Ti–S 5.1 per nm² at 2.80–3.08 Å", "structure": {"cell_A": [[0.0, 5.499, 0.0], [-14.286, -2.749, 0.0], [0.0, 0.0, 56.0]], "symbols": "S Mo S S Mo S S Mo S S Mo S S Mo S S Mo S S Mo S S Mo S S Mo S S Mo S S Mo S S Mo S S Mo S S Mo S S Mo S S Mo S S Mo S S Mo S S Mo S S Mo S S Mo S S Mo S S Mo S S Mo S S Mo S S Mo S S Mo S S Mo S S Mo S S Mo S S Mo S S Mo S S Mo S S Mo S S Mo S S Mo S Ba O Ti O O Ba O Ti O O Ba O Ti O O Ba O Ti O O Ba O Ti O O Ba O Ti O O Ba O Ti O O Ba O Ti O O Ba O Ti O O Ba O Ti O O Ba O Ti O O Ba O Ti O O Ba O Ti O O Ba O Ti O O Ba O Ti O O Ba O Ti O O Ba O Ti O O Ba O Ti O O Ba O Ti O O Ba O Ti O O Ba O Ti O O Ba O Ti O O Ba O Ti O O Ba O Ti O O Ba O Ti O O", "substrate_atoms": 108, "positions_from_the_learned_potential_A": [[-11.11, 0.92, 6.76], [-12.7, 1.83, 8.32], [-11.11, 0.92, 9.87], [-12.7, 1.83, 12.92], [-11.11, 0.92, 14.48], [-12.7, 1.83, 16.04], [-11.11, 0.92, 19.13], [-12.7, 1.83, 20.68], [-11.11, 0.92, 22.24], [-12.69, 1.82, 25.25], [-11.1, 0.91, 26.81], [-12.72, 1.82, 28.33], [-7.94, 0.92, 6.76], [-9.53, 1.83, 8.32], [-7.94, 0.92, 9.87], [-9.52, 1.83, 12.92], [-7.94, 0.92, 14.48], [-9.52, 1.83, 16.04], [-7.94, 0.92, 19.13], [-9.52, 1.83, 20.68], [-7.94, 0.92, 22.24], [-9.52, 1.82, 25.24], [-7.94, 0.89, 26.79], [-9.52, 1.83, 28.34], [-9.53, -1.83, 6.76], [-11.11, -0.92, 8.32], [-9.53, -1.83, 9.87], [-11.11, -0.92, 12.92], [-9.52, -1.83, 14.48], [-11.11, -0.92, 16.04], [-9.52, -1.83, 19.13], [-11.11, -0.92, 20.68], [-9.52, -1.83, 22.24], [-11.11, -0.92, 25.25], [-9.51, 3.65, 26.8], [-11.09, -0.93, 28.34], [-4.76, 0.92, 6.76], [-6.35, 1.83, 8.32], [-4.76, 0.92, 9.87], [-6.35, 1.83, 12.92], [-4.76, 0.92, 14.48], [-6.35, 1.83, 16.04], [-4.76, 0.92, 19.13], [-6.35, 1.83, 20.68], [-4.76, 0.92, 22.24], [-6.34, 1.82, 25.25], [-4.76, 0.91, 26.81], [-6.36, 1.83, 28.34], [-6.35, 3.67, 6.76], [-7.94, -0.92, 8.32], [-6.35, 3.67, 9.87], [-7.94, -0.92, 12.92], [-6.35, 3.67, 14.48], [-7.94, -0.92, 16.04], [-6.35, 3.67, 19.13], [-7.94, -0.92, 20.68], [-6.35, 3.67, 22.24], [-7.93, -0.93, 25.23], [-6.36, 3.66, 26.8], [-7.93, -0.92, 28.36], [-1.59, 0.92, 6.76], [-3.18, 1.83, 8.32], [-1.59, 0.92, 9.87], [-3.17, 1.83, 12.92], [-1.59, 0.92, 14.48], [-3.17, 1.83, 16.04], [-1.59, 0.92, 19.13], [-3.17, 1.83, 20.68], [-1.59, 0.92, 22.24], [-3.17, 1.83, 25.25], [-1.57, 0.9, 26.79], [-3.14, 1.83, 28.34], [-3.18, 3.67, 6.76], [-4.76, -0.92, 8.32], [-3.18, 3.67, 9.87], [-4.76, 4.58, 12.92], [-3.17, 3.67, 14.48], [-4.76, 4.58, 16.04], [-3.17, 3.67, 19.13], [-4.76, 4.58, 20.68], [-3.17, 3.67, 22.24], [-4.76, 4.58, 25.26], [-3.16, 3.66, 26.81], [-4.77, 4.57, 28.35], [-12.7, -1.83, 6.76], [-0.0, 1.83, 8.32], [-12.7, -1.83, 9.87], [-0.0, 1.83, 12.92], [-12.7, -1.83, 14.48], [-0.0, 1.83, 16.04], [-12.7, -1.83, 19.13], [-0.0, 1.83, 20.68], [-12.7, -1.83, 22.24], [-14.28, -0.93, 25.23], [-12.7, -1.84, 26.8], [-14.27, -0.92, 28.34], [-0.0, 3.67, 6.76], [-1.59, 4.58, 8.32], [-0.0, 3.67, 9.87], [-1.59, 4.58, 12.92], [-0.0, 3.67, 14.48], [-1.59, 4.58, 16.04], [-0.0, 3.67, 19.13], [-1.59, 4.58, 20.68], [-0.0, 3.67, 22.24], [-1.59, 4.57, 25.23], [-0.01, 3.65, 26.79], [-1.59, 4.58, 28.35], [-13.46, -0.97, 49.21], [-13.49, 1.78, 49.24], [-13.45, 1.78, 47.36], [-12.06, 3.15, 47.31], [-12.06, 0.41, 47.31], [-13.45, -0.97, 45.26], [-13.5, 1.78, 45.24], [-13.37, 1.78, 43.33], [-12.13, 3.15, 43.22], [-12.12, 0.42, 43.22], [-13.45, -0.98, 41.25], [-13.52, 1.78, 41.15], [-13.37, 1.78, 39.28], [-12.13, 3.15, 39.17], [-12.12, 0.42, 39.17], [-13.45, -0.98, 37.2], [-13.52, 1.78, 37.1], [-13.38, 1.77, 35.2], [-12.12, 3.14, 35.13], [-12.12, 0.41, 35.14], [-13.46, -0.98, 33.09], [-13.54, 1.77, 33.12], [-13.38, 1.77, 31.25], [-12.16, 3.13, 31.14], [-12.18, 0.4, 31.14], [-4.89, 1.78, 49.21], [-4.92, 4.53, 49.24], [-4.88, 4.53, 47.36], [-3.49, 0.4, 47.31], [-3.49, 3.16, 47.31], [-4.88, 1.78, 45.26], [-4.92, 4.53, 45.24], [-4.8, 4.53, 43.33], [-3.56, 0.4, 43.22], [-3.55, 3.17, 43.22], [-4.88, 1.77, 41.25], [-4.94, 4.53, 41.15], [-4.8, 4.53, 39.28], [-3.56, 0.4, 39.17], [-3.55, 3.17, 39.17], [-4.88, 1.77, 37.2], [-4.94, 4.53, 37.1], [-4.81, 4.53, 35.19], [-3.55, 0.39, 35.14], [-3.55, 3.16, 35.13], [-4.89, 1.78, 33.09], [-4.96, 4.53, 33.13], [-4.81, 4.53, 31.25], [-3.59, 0.39, 31.13], [-3.61, 3.17, 31.14], [-2.03, 4.53, 49.21], [-2.06, 1.78, 49.24], [-2.02, 1.78, 47.36], [-0.63, 3.15, 47.31], [-0.64, 0.41, 47.31], [-2.02, 4.53, 45.26], [-2.07, 1.78, 45.24], [-1.94, 1.78, 43.33], [-0.7, 3.15, 43.22], [-0.69, 0.42, 43.22], [-2.02, 4.52, 41.25], [-2.09, 1.78, 41.15], [-1.94, 1.78, 39.28], [-0.7, 3.15, 39.17], [-0.69, 0.42, 39.17], [-2.02, 4.52, 37.2], [-2.09, 1.78, 37.1], [-1.95, 1.77, 35.2], [-0.69, 3.14, 35.14], [-0.69, 0.41, 35.14], [-2.03, 4.52, 33.09], [-2.09, 1.77, 33.11], [-1.96, 1.77, 31.25], [-0.76, 3.14, 31.1], [-0.74, 0.42, 31.1], [-10.6, 1.78, 49.21], [-10.64, -0.97, 49.24], [-10.6, -0.97, 47.36], [-9.2, 0.4, 47.31], [-9.21, 3.16, 47.31], [-10.59, 1.78, 45.26], [-10.64, -0.97, 45.24], [-10.52, -0.97, 43.33], [-9.27, 0.4, 43.22], [-9.26, 3.17, 43.22], [-10.59, 1.77, 41.25], [-10.66, -0.97, 41.15], [-10.52, -0.97, 39.28], [-9.27, 0.4, 39.17], [-9.26, 3.17, 39.17], [-10.59, 1.77, 37.2], [-10.66, -0.97, 37.1], [-10.52, -0.98, 35.19], [-9.26, 0.39, 35.14], [-9.26, 3.16, 35.14], [-10.6, 1.78, 33.09], [-10.66, -0.97, 33.12], [-10.53, -0.98, 31.24], [-9.32, 0.38, 31.11], [-9.31, 3.17, 31.12], [-7.74, -0.97, 49.21], [-7.78, 1.78, 49.24], [-7.74, 1.78, 47.36], [-6.35, 3.15, 47.31], [-6.35, 0.41, 47.31], [-7.74, -0.97, 45.26], [-7.78, 1.78, 45.24], [-7.66, 1.78, 43.33], [-6.42, 3.15, 43.22], [-6.4, 0.42, 43.22], [-7.74, -0.98, 41.25], [-7.8, 1.78, 41.15], [-7.66, 1.78, 39.28], [-6.42, 3.15, 39.17], [-6.4, 0.42, 39.17], [-7.74, -0.98, 37.2], [-7.8, 1.78, 37.1], [-7.67, 1.77, 35.2], [-6.41, 3.14, 35.14], [-6.41, 0.41, 35.14], [-7.75, -0.97, 33.09], [-7.82, 1.77, 33.12], [-7.67, 1.78, 31.26], [-6.46, 3.14, 31.14], [-6.46, 0.41, 31.12]], "relaxed_positions_A": [[-11.11, 0.92, 6.76], [-12.7, 1.83, 8.32], [-11.11, 0.92, 9.87], [-12.7, 1.83, 12.92], [-11.11, 0.92, 14.48], [-12.7, 1.83, 16.04], [-11.11, 0.92, 19.13], [-12.7, 1.83, 20.68], [-11.11, 0.92, 22.24], [-12.7, 1.84, 25.33], [-11.11, 0.92, 26.9], [-12.74, 1.84, 28.43], [-7.94, 0.92, 6.76], [-9.53, 1.83, 8.32], [-7.94, 0.92, 9.87], [-9.52, 1.83, 12.92], [-7.94, 0.92, 14.48], [-9.52, 1.83, 16.04], [-7.94, 0.92, 19.13], [-9.52, 1.83, 20.68], [-7.94, 0.92, 22.24], [-9.54, 1.83, 25.32], [-7.94, 0.91, 26.86], [-9.51, 1.84, 28.42], [-9.53, -1.83, 6.76], [-11.11, -0.92, 8.32], [-9.53, -1.83, 9.87], [-11.11, -0.92, 12.92], [-9.52, -1.83, 14.48], [-11.11, -0.92, 16.04], [-9.52, -1.83, 19.13], [-11.11, -0.92, 20.68], [-9.52, -1.83, 22.24], [-11.11, -0.91, 25.34], [-9.51, 3.67, 26.87], [-11.09, -0.92, 28.45], [-4.76, 0.92, 6.76], [-6.35, 1.83, 8.32], [-4.76, 0.92, 9.87], [-6.35, 1.83, 12.92], [-4.76, 0.92, 14.48], [-6.35, 1.83, 16.04], [-4.76, 0.92, 19.13], [-6.35, 1.83, 20.68], [-4.76, 0.92, 22.24], [-6.34, 1.83, 25.32], [-4.76, 0.92, 26.9], [-6.37, 1.84, 28.42], [-6.35, 3.67, 6.76], [-7.94, -0.92, 8.32], [-6.35, 3.67, 9.87], [-7.94, -0.92, 12.92], [-6.35, 3.67, 14.48], [-7.94, -0.92, 16.04], [-6.35, 3.67, 19.13], [-7.94, -0.92, 20.68], [-6.35, 3.67, 22.24], [-7.94, -0.92, 25.31], [-6.36, 3.67, 26.87], [-7.94, -0.91, 28.43], [-1.59, 0.92, 6.76], [-3.18, 1.83, 8.32], [-1.59, 0.92, 9.87], [-3.17, 1.83, 12.92], [-1.59, 0.92, 14.48], [-3.17, 1.83, 16.04], [-1.59, 0.92, 19.13], [-3.17, 1.83, 20.68], [-1.59, 0.92, 22.24], [-3.18, 1.84, 25.33], [-1.58, 0.91, 26.86], [-3.14, 1.84, 28.44], [-3.18, 3.67, 6.76], [-4.76, -0.92, 8.32], [-3.18, 3.67, 9.87], [-4.76, 4.58, 12.92], [-3.17, 3.67, 14.48], [-4.76, 4.58, 16.04], [-3.17, 3.67, 19.13], [-4.76, 4.58, 20.68], [-3.17, 3.67, 22.24], [-4.76, 4.59, 25.34], [-3.17, 3.67, 26.88], [-4.78, 4.58, 28.44], [-12.7, -1.83, 6.76], [-0.0, 1.83, 8.32], [-12.7, -1.83, 9.87], [0.0, 1.83, 12.92], [-12.7, -1.83, 14.48], [0.0, 1.83, 16.04], [-12.7, -1.83, 19.13], [0.0, 1.83, 20.68], [-12.7, -1.83, 22.24], [-14.28, -0.92, 25.31], [-12.7, -1.83, 26.89], [-14.28, -0.91, 28.42], [-0.0, 3.67, 6.76], [-1.59, 4.58, 8.32], [-0.0, 3.67, 9.87], [-1.59, 4.58, 12.92], [0.0, 3.67, 14.48], [-1.59, 4.58, 16.04], [0.0, 3.67, 19.13], [-1.59, 4.58, 20.68], [0.0, 3.67, 22.24], [-1.6, 4.58, 25.31], [-0.01, 3.66, 26.86], [-1.59, 4.59, 28.43], [-13.47, -0.91, 49.11], [-13.52, 1.84, 49.15], [-13.46, 1.84, 47.24], [-12.1, 3.21, 47.22], [-12.09, 0.47, 47.22], [-13.47, -0.91, 45.17], [-13.53, 1.84, 45.19], [-13.41, 1.84, 43.19], [-12.12, 3.2, 43.19], [-12.12, 0.47, 43.19], [-13.47, -0.91, 41.18], [-13.53, 1.84, 41.18], [-13.41, 1.84, 39.18], [-12.12, 3.2, 39.18], [-12.12, 0.47, 39.18], [-13.47, -0.91, 37.17], [-13.53, 1.84, 37.18], [-13.4, 1.84, 35.19], [-12.13, 3.2, 35.17], [-12.13, 0.47, 35.17], [-13.48, -0.91, 33.1], [-13.54, 1.84, 33.17], [-13.38, 1.84, 31.27], [-12.18, 3.2, 31.2], [-12.18, 0.48, 31.19], [-4.91, 1.84, 49.11], [-4.95, 4.59, 49.15], [-4.88, 4.59, 47.22], [-3.52, 0.46, 47.23], [-3.52, 3.21, 47.23], [-4.9, 1.84, 45.17], [-4.95, 4.59, 45.21], [-4.84, 4.59, 43.15], [-3.54, 0.45, 43.19], [-3.54, 3.22, 43.19], [-4.9, 1.84, 41.18], [-4.96, 4.59, 41.21], [-4.84, 4.59, 39.13], [-3.55, 0.45, 39.18], [-3.55, 3.22, 39.18], [-4.9, 1.84, 37.16], [-4.96, 4.59, 37.2], [-4.83, 4.59, 35.14], [-3.56, 0.45, 35.17], [-3.56, 3.22, 35.17], [-4.9, 1.84, 33.1], [-4.97, 4.59, 33.18], [-4.81, 4.59, 31.24], [-3.61, 0.44, 31.18], [-3.61, 3.23, 31.18], [-2.06, 4.59, 49.11], [-2.09, 1.84, 49.15], [-2.03, 1.84, 47.26], [-0.67, 3.21, 47.22], [-0.67, 0.47, 47.22], [-2.05, 4.59, 45.17], [-2.09, 1.84, 45.17], [-1.98, 1.84, 43.22], [-0.69, 3.2, 43.18], [-0.69, 0.47, 43.18], [-2.04, 4.59, 41.18], [-2.1, 1.84, 41.16], [-1.98, 1.84, 39.21], [-0.69, 3.2, 39.18], [-0.69, 0.47, 39.18], [-2.04, 4.59, 37.17], [-2.1, 1.84, 37.16], [-1.97, 1.84, 35.21], [-0.7, 3.2, 35.17], [-0.7, 0.47, 35.17], [-2.04, 4.59, 33.1], [-2.11, 1.84, 33.15], [-1.96, 1.84, 31.28], [-0.75, 3.2, 31.15], [-0.75, 0.48, 31.15], [-10.63, 1.84, 49.11], [-10.66, -0.91, 49.14], [-10.6, -0.91, 47.23], [-9.23, 0.46, 47.22], [-9.23, 3.21, 47.22], [-10.63, 1.84, 45.17], [-10.66, -0.91, 45.2], [-10.55, -0.91, 43.17], [-9.26, 0.45, 43.19], [-9.26, 3.22, 43.19], [-10.62, 1.84, 41.17], [-10.67, -0.91, 41.2], [-10.55, -0.91, 39.16], [-9.27, 0.45, 39.18], [-9.26, 3.22, 39.18], [-10.61, 1.84, 37.16], [-10.67, -0.91, 37.19], [-10.54, -0.91, 35.17], [-9.28, 0.45, 35.17], [-9.28, 3.22, 35.17], [-10.62, 1.84, 33.1], [-10.67, -0.91, 33.17], [-10.53, -0.91, 31.25], [-9.32, 0.44, 31.16], [-9.32, 3.23, 31.16], [-7.76, -0.91, 49.12], [-7.81, 1.84, 49.16], [-7.74, 1.84, 47.27], [-6.38, 3.2, 47.23], [-6.38, 0.47, 47.23], [-7.76, -0.91, 45.18], [-7.81, 1.84, 45.17], [-7.7, 1.84, 43.23], [-6.41, 3.2, 43.19], [-6.41, 0.47, 43.19], [-7.76, -0.91, 41.18], [-7.81, 1.84, 41.16], [-7.69, 1.84, 39.22], [-6.41, 3.2, 39.18], [-6.41, 0.47, 39.18], [-7.76, -0.91, 37.17], [-7.82, 1.84, 37.15], [-7.68, 1.84, 35.23], [-6.41, 3.2, 35.17], [-6.42, 0.47, 35.18], [-7.76, -0.91, 33.1], [-7.83, 1.84, 33.15], [-7.67, 1.84, 31.29], [-6.46, 3.2, 31.19], [-6.46, 0.47, 31.18]], "largest_force_eV_per_A": 0.018}, "notes_on_the_results": {"warnings": ["Alone, the slab of BaTiO₃ carries a field, by which its bare levels were moved 0.13 eV.", "The film is thin, and has vacuum above it, so one under an electrode could keep more polarisation. Where the cell is wide enough, it may have lost its field by splitting into columns that are polarised in opposite directions, in a pattern that depends on the cell and can differ between the joined cell and the film alone. The comparison with measurements had nearly rigid films, and doesn't test a freed one.", "The pairs of endings were ranked with nearly rigid films, and another could come first if its film were freed too. The standard errors don't allow for that, or for a tie."]}, "run_times": ["structure search with the learned potential PET-MAD and D3 (233 atoms): 433 s on 16 vCPUs (AMD EPYC).", "r²SCAN+rVV10 potentials and edges of a bulk crystal in our DFT code, 2 runs (5 to 6 atoms): 5 to 7 s each on 16 vCPUs (Intel Xeon).", "HSE06 band edges of a bulk crystal in our DFT code, 2 runs (5 to 6 atoms): 6 to 14 s each on 16 vCPUs (AMD EPYC, Intel Xeon).", "r²SCAN+rVV10 relaxation of a slab in our DFT code, 2 runs (125 to 233 atoms): 990 to 19,028 s each on 16 vCPUs (AMD EPYC, Intel Xeon).", "r²SCAN+rVV10 single point of a slab in our DFT code, 2 runs (125 to 233 atoms): 374 to 7,806 s each on 16 vCPUs (Intel Xeon).", "r²SCAN+rVV10 relaxation of a slab in our DFT code, 3 runs (108 to 233 atoms): 45 to 2,110 s each on 16 vCPUs (AMD EPYC, Intel Xeon).", "r²SCAN+rVV10 single point of a slab in our DFT code, 3 runs (108 to 233 atoms): 53 to 966 s each on 16 vCPUs (AMD EPYC, Intel Xeon).", "r²SCAN+rVV10 single point of a slab in our DFT code, 2 runs (233 atoms): 397 to 412 s each on 32 vCPUs (Intel Xeon).", "r²SCAN+rVV10 single point of a slab in our DFT code, 3 runs (108 to 125 atoms): 102 to 257 s each on 16 vCPUs (Intel Xeon).", "potentials and band edges of a bulk crystal in our DFT code, in r²SCAN+rVV10, 2 runs (5 to 6 atoms): 9 s each on 16 vCPUs (AMD EPYC, Intel Xeon).", "r²SCAN+rVV10 relaxation of a slab in our DFT code, by its own optimiser, 2 runs (125 to 233 atoms): 497 to 1,260 s each on 32 vCPUs (AMD EPYC, Intel Xeon).", "HSE06 band edges of MoS₂, at listed points and over the zone, in our DFT code (6 atoms): 10 s on 16 vCPUs (AMD EPYC).", "HSE06 band edges of BaTiO₃, at listed points and over the zone, in our DFT code (5 atoms): 11 s on 16 vCPUs (AMD EPYC)."]}